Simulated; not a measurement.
{"formula": "BiAuO3", "space_group": "Pbcm", "property": "elastic stiffness", "method": {"name": "r²SCAN, from the stresses under strains of about 1% with the atoms relaxed, at 0 K", "program": "dft", "known_error": "In our tests of r²SCAN on semiconductors and insulators without moments, the bulk modulus was typically 6% from the measured one (167 crystals), and the shear modulus 4%, mostly too high (57)."}, "notes": ["The constants are the independent ones, in Voigt's notation, with x along a and y in the plane of a and b.", "The first three moduli are a polycrystal's, as Hill's means of Reuss's and Voigt's bounds, and they give the sound speeds and the Debye temperature. The hydrostatic bulk modulus is a single crystal's, in the limit of zero pressure. The minimum conductivity is Cahill's estimate of what vibrations alone would carry in the same solid fully disordered, at high temperature, and isn't the crystal's.", "An elastically stable crystal can still have unstable vibrations.", "The values leave out spin–orbit coupling."], "caution": "The crystal's structure or ground state is in some doubt; see the notes after the results.", "structure": {"cell": {"a": 4.057, "b": 13.06, "c": 5.599}, "sites": [["Bi", "4d", 0.2044, 0.0765, 0.25], ["Au", "4d", 0.4119, 0.8293, 0.25], ["O", "4c", 0.3461, 0.25, 0], ["O", "8e", 0.2299, 0.5732, 0.5109]], "relaxed_in": "r²SCAN", "starting_structure": "a guess, made by putting other elements into another crystal's structure, and relaxing or resizing it with learned potentials"}, "values": {"bulk_modulus_GPa": 89.0, "shear_modulus_GPa": 35.8, "young_modulus_GPa": 94.7, "poisson_ratio": 0.32, "elastically_stable": true, "elastic_constants_GPa": {"C11": 80.8, "C12": 65.8, "C13": 73.2, "C22": 135, "C23": 77.3, "C33": 251, "C44": 48.0, "C55": 30.4, "C66": 35.7}, "density_g_per_cm3": 10.2, "hydrostatic_bulk_modulus_GPa": 78.0, "bulk_modulus_bounds_GPa": [78.0, 100.0], "shear_modulus_bounds_GPa": [32.1, 39.5], "universal_anisotropy_index": 1.4, "bulk_over_shear_modulus": 2.49, "young_moduli_along_x_y_z_GPa": [42.7, 80.1, 181], "linear_compressibilities_along_x_y_z_per_TPa": [10.3, 2.2, 0.3], "longitudinal_sound_speed_km_per_s": 3.67, "transverse_sound_speed_km_per_s": 1.88, "mean_sound_speed_km_per_s": 2.1, "debye_temperature_K": 255, "minimum_lattice_thermal_conductivity_W_per_m_K": 0.68}, "ground_state": {"method": "r²SCAN", "program": "dft", "energy_above_hull_meV_per_atom": 5, "magnetic_order": "none"}, "notes_on_the_results": {"notes": ["The remaining notes are on the crystal's structure and ground state.", "In our tests on compounds of Rh, Ir, Pd, Pt or Au with oxygen or a halogen, so narrow a gap in r²SCAN was typically 45 to 65% narrower than HSE06's, which may itself be too wide."]}, "run_times": {"this_property": ["r²SCAN relaxation in a fixed cell for the elastic constants, 7 runs (20 atoms, 72 k-points): from 8 s (1 step) to 26 s (6 steps) on 16 vCPUs (AMD EPYC), summing to 2.3 min."]}}